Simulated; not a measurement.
{"formula": "LiAc(CO3)2", "space_group": "C2/c", "property": "effective masses", "method": {"name": "r²SCAN without spin–orbit coupling or phonons, as the bare bands' conductivity masses, averaged over each edge's carriers at 300 K", "program": "The DFT code and BoltzTraP2 26.3.1"}, "notes": ["A carrier's mass is the harmonic mean over directions.", "The distance to the next band is the least at one k-point, among the states within 0.1 eV of the edge.", "Coordinates of k are in the reciprocal axes of the conventional cell.", "The remaining notes are on the crystal's structure and ground state.", "The gap in r²SCAN is typically 20 to 30% too narrow, by our tests."], "caution": "Some of these results are doubtful; see the notes after them.", "structure": {"cell": {"a": 10.487, "b": 8.003, "c": 7.026, "beta": 125.43}, "sites": [["Li", "4e", 0, 0.2482, 0.25], ["Ac", "4e", 0, 0.8037, 0.25], ["C", "8f", 0.2339, 0.4373, 0.6248], ["O", "8f", 0.1221, 0.091, 0.2003], ["O", "8f", 0.1275, 0.3283, 0.5583], ["O", "8f", 0.2043, 0.4224, 0.0189]], "relaxed_in": "r²SCAN", "starting_structure": "a guess, made by putting other elements into another crystal's structure, and relaxing or resizing it with learned potentials"}, "values": {"electron_mass_mₑ": 2.8, "electron_masses_by_direction_mₑ": {"at 18° from the normal to the ab plane": 1.9, "along b": 3.5, "at 18° from a": 4.0}, "electron_density_of_states_mass_mₑ": 4.6, "effective_density_of_conduction_states_at_300_K_per_cm3": 2.5e+20, "conduction_bottom_at": "near k = (0.48, 0.03, −0.27)", "distance_to_the_next_conduction_band_eV": 0.0, "hole_mass_mₑ": 8.0, "hole_masses_by_direction_mₑ": {"along b": 6.0, "at 9° from a": 7.8, "at 9° from the normal to the ab plane": 13}, "hole_density_of_states_mass_mₑ": 12, "effective_density_of_valence_states_at_300_K_per_cm3": 1e+21, "valence_top_at": "near k = (0, 0.55, 0)", "distance_to_the_next_valence_band_eV": 0.0}, "ground_state": {"method": "r²SCAN", "program": "dft", "energy_above_hull_meV_per_atom": 0, "magnetic_order": "none"}, "notes_on_the_results": {"on_the_method": {"known_error": "We have no test on bands as narrow as its holes', whose masses depend strongly on the functional, and whose real carriers often hop as small polarons, while in our tests the electrons' masses of 12 semiconductors were 8% off HSE06's."}}, "run_times": {"this_property": ["r²SCAN single point with band energies, 5 runs (20 atoms, 45 k-points): from 12 s (bands at 72 k-points) to 37 s (bands at 320 k-points) on 16 vCPUs (Intel Xeon), summing to 2.0 min.", "r²SCAN single point with band energies (20 atoms, 45 k-points, bands at 1 k-point): 10 s on 4 vCPUs (Intel Xeon).", "BoltzTraP2, band interpolation and Boltzmann transport (20 atoms, 8 bands, 499 irreducible k-points): 10 s on 4 vCPUs (Intel Xeon).", "Together these used 34 vCPU-minutes."]}}